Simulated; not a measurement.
{"series": "Pairs of P on a site of Si with a defect on a site of Si in β-Si3N4, at the charge -3", "what_changes": "the partner", "about": "These values are gathered from the members' own records, and the series may have further members that aren't given here. A pair of members is compared in the methods that have both. The methods disagree on it if two put it in opposite orders, each by more than any stated margin, and it's otherwise too close to tell if one is within that margin. Signs are counted likewise. A percentage is null where the mean size is within the margin. Agreement between methods doesn't show that they're right.", "quantities": [{"quantity": "the relaxation volume with the Fermi level tied to the valence band's edge, in Å³", "methods_and_checks": ["Plane-wave PAW DFT, from supercells' stresses, with each method on its own lattice. Against measurements, and as a share of their mean size, HSE06 missed the volumes of 12 dopants in Si, Ge, GaAs and diamond by 20% on average, the pressure shifts of 16 levels in Si, Ge, GaAs and InP by 19%, and the traceless dipoles of 6 defects in Si and diamond by 26%, with every clear sign right. Most of those levels' shifts are largely the band's own. No other host was checked, and so no oxide or nitride."], "members": [{"member": "Hf on a site of Si", "HSE06": 14.8, "DD-r²SCAN": 14.8, "r²SCAN": 15.1}, {"member": "a vacancy of Si", "HSE06": 3.3, "DD-r²SCAN": 3.1, "r²SCAN": 3.4}], "agreement": {"margin": 0.7, "all methods": {"on_each_member's_sign": {"agree": 2, "disagree": 0}, "on_each_pair's_order": {"agree": 1, "disagree": 0}}, "DD-r²SCAN against HSE06": {"on_each_member's_sign": {"agree": 2, "disagree": 0}, "on_each_pair's_order": {"agree": 1, "disagree": 0}, "mean_difference": -0.1, "mean_absolute_difference_as_percent_of_the_mean_size": 1.1, "mean_absolute_difference_in_changes_between_members_as_percent_of_their_mean_size": 1.7}, "r²SCAN against HSE06": {"on_each_member's_sign": {"agree": 2, "disagree": 0}, "on_each_pair's_order": {"agree": 1, "disagree": 0}, "mean_difference": 0.2, "mean_absolute_difference_as_percent_of_the_mean_size": 2.2, "mean_absolute_difference_in_changes_between_members_as_percent_of_their_mean_size": 1.7}}}]}